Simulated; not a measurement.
{"formula": "RbBeH3", "space_group": "P2_1/c", "property": "effective masses", "method": {"name": "r²SCAN without spin–orbit coupling or phonons, as the bare bands' conductivity masses, averaged over each edge's carriers at 300 K", "program": "The DFT code and BoltzTraP2 26.3.1", "known_error": "In our tests against HSE06 with spin–orbit coupling, r²SCAN's mean masses were 8% off for the electrons of 12 semiconductors and 13% off for the holes of nine, which were mostly too light."}, "notes": ["A carrier's mass is the harmonic mean over directions.", "The distance to the next band is the least at one k-point, among the states within 0.1 eV of the edge.", "Coordinates of k are in the reciprocal axes of the conventional cell.", "The remaining notes are on the crystal's structure and ground state.", "The gap in r²SCAN is typically 20 to 30% too narrow, by our tests."], "values": {"electron_mass_mₑ": 0.88, "electron_masses_by_direction_mₑ": {"along b": 0.41, "along c": 1.3, "normal to the bc plane": 7.1}, "electron_density_of_states_mass_mₑ": 2.0, "effective_density_of_conduction_states_at_300_K_per_cm3": 6.9e+19, "conduction_bottom_at": "zone-boundary point k = (0.5, 0, 0)", "distance_to_the_next_conduction_band_eV": 0.09, "hole_mass_mₑ": 1.4, "hole_masses_by_direction_mₑ": {"along c": 0.82, "along b": 1.6, "normal to the bc plane": 3.2}, "hole_density_of_states_mass_mₑ": 1.5, "effective_density_of_valence_states_at_300_K_per_cm3": 4.6e+19, "valence_top_at": "zone-boundary point k = (0.5, 0, 0)", "distance_to_the_next_valence_band_eV": 0.57}, "structure": {"cell": {"a": 6.123, "b": 5.041, "c": 11.044, "beta": 116.63}, "sites": [["Rb", "4e", 0.2248, 0.2436, 0.1805], ["Be", "4e", 0.3738, 0.6547, 0.9692], ["H", "4e", 0.2752, 0.7513, 0.5553], ["H", "4e", 0.2766, 0.7453, 0.3351], ["H", "4e", 0.3558, 0.1419, 0.4633]], "relaxed_in": "r²SCAN", "starting_structure": "a guess, made by putting other elements into another crystal's structure, and relaxing or resizing it with learned potentials"}, "ground_state": {"method": "r²SCAN", "program": "dft", "energy_above_hull_meV_per_atom": 0, "magnetic_order": "none"}, "run_times": {"this_property": ["r²SCAN single point with band energies, 5 runs (20 atoms, 36 k-points): from 8 s (bands at 225 k-points) to 17 s (bands at 320 k-points) on 16 vCPUs (Intel Xeon), summing to 59 s.", "r²SCAN single point with band energies (20 atoms, 36 k-points, bands at 14 k-points): 9 s on 4 vCPUs (Intel Xeon).", "BoltzTraP2, band interpolation and Boltzmann transport (20 atoms, 6 bands, 519 irreducible k-points): 20 s on 4 vCPUs (AMD EPYC).", "Together these used 18 vCPU-minutes."]}}